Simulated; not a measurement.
{"series": "Adsorption of CO on fluorinated crystalline oxides, beyond DFT", "what_changes": "the oxide", "about": "These values are gathered from the members' own records, and the series may have further members that aren't given here. A pair of members is compared in the methods that have both. The methods disagree on it if two put it in opposite orders, each by more than any stated margin, and it's otherwise too close to tell if one is within that margin. Signs are counted likewise. A percentage is null where the mean size is within the margin. Agreement between methods doesn't show that they're right.", "quantities": [{"quantity": "adsorption energy, in eV", "methods_and_checks": ["Plane-wave PAW DFT, with one adsorbate in a periodic slab's cell. A learned potential proposed the poses, r²SCAN+rVV10 relaxed the best, and the other functionals took its lowest structure, which they relaxed again on metals and left as it was elsewhere, so another form may be lower in them. Each value is for the lowest structure found in which the adsorbate stays whole, counted from the clean slab and the free adsorbate, and is negative for binding. A member that reacted in every start, or in effect in its lowest structure, is missing. Reactions weren't searched for and no barrier was calculated, so a member with no remark on a lower product may be only metastable too. Members can also differ in their cell, as each one's coverage shows, and unlike surfaces in their slab's thickness and in how fully they're ended. The methods beyond DFT are single points on r²SCAN+rVV10's structures. The RPA takes the whole slab and PBEsol's orbitals, and rSE adds renormalised single excitations. A CCSD(T)-corrected value is RPA+rSE's on the slab, or failing that r²SCAN+rVV10's, plus CCSD(T)'s difference from it on a capped cluster."], "members": [{"member": "fluorinated α-Al₂O₃(0001), with 15.3 bridging F per nm²", "note": "0.7 per nm²; no bond to the surface; in r²SCAN+rVV10 its class is unchecked against measurements; in RPA+rSE its class is unchecked against measurements", "RPA+rSE": -0.09, "RPA": -0.06, "r²SCAN+rVV10": -0.11, "rev-vdW-DF2": -0.1, "RPBE-D3": -0.12, "HSE06-D3": -0.14, "ωB97M-V": -0.11}, {"member": "fluorinated monoclinic HfO₂(-111), with 18.3 F per nm²", "note": "0.8 per nm²; C bonded to the surface's Hf at 2.65 Å; counted from a metastable form of the clean slab; in r²SCAN+rVV10 its class is unchecked against measurements; in RPA+rSE its class is unchecked against measurements", "RPA+rSE": -0.38, "RPA": -0.25, "r²SCAN+rVV10": -0.4, "rev-vdW-DF2": -0.28, "RPBE-D3": -0.08, "HSE06-D3": -0.37, "ωB97M-V": -0.37}], "agreement": {"margin": 0.05, "all methods": {"on_each_member's_sign": {"agree": 2, "disagree": 0}, "on_each_pair's_order": {"agree": 0, "disagree": 0, "too_close_to_tell": 1}}, "RPA against RPA+rSE": {"on_each_member's_sign": {"agree": 2, "disagree": 0}, "on_each_pair's_order": {"agree": 1, "disagree": 0}, "mean_difference": 0.08, "mean_absolute_difference_as_percent_of_the_mean_size": 34.0, "mean_absolute_difference_in_changes_between_members_as_percent_of_their_mean_size": 34.5}, "r²SCAN+rVV10 against RPA+rSE": {"on_each_member's_sign": {"agree": 2, "disagree": 0}, "on_each_pair's_order": {"agree": 1, "disagree": 0}, "mean_difference": -0.02, "mean_absolute_difference_as_percent_of_the_mean_size": 8.5, "mean_absolute_difference_in_changes_between_members_as_percent_of_their_mean_size": 0.0}, "rev-vdW-DF2 against RPA+rSE": {"on_each_member's_sign": {"agree": 2, "disagree": 0}, "on_each_pair's_order": {"agree": 1, "disagree": 0}, "mean_difference": 0.045, "mean_absolute_difference_as_percent_of_the_mean_size": 23.4, "mean_absolute_difference_in_changes_between_members_as_percent_of_their_mean_size": 37.9}, "RPBE-D3 against RPA+rSE": {"on_each_member's_sign": {"agree": 2, "disagree": 0}, "on_each_pair's_order": {"agree": 0, "disagree": 0, "too_close_to_tell": 1}, "mean_difference": 0.135, "mean_absolute_difference_as_percent_of_the_mean_size": 70.2, "mean_absolute_difference_in_changes_between_members_as_percent_of_their_mean_size": 113.8}, "HSE06-D3 against RPA+rSE": {"on_each_member's_sign": {"agree": 2, "disagree": 0}, "on_each_pair's_order": {"agree": 1, "disagree": 0}, "mean_difference": -0.02, "mean_absolute_difference_as_percent_of_the_mean_size": 12.8, "mean_absolute_difference_in_changes_between_members_as_percent_of_their_mean_size": 20.7}, "ωB97M-V against RPA+rSE": {"on_each_member's_sign": {"agree": 2, "disagree": 0}, "on_each_pair's_order": {"agree": 1, "disagree": 0}, "mean_difference": -0.005, "mean_absolute_difference_as_percent_of_the_mean_size": 6.4, "mean_absolute_difference_in_changes_between_members_as_percent_of_their_mean_size": 10.3}}}]}